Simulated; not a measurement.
{"material": "P4/nmm Bi₂OS₂(001) on P6₃/mmc CuScO₂(11-20)", "family": "junctions of semiconductors and insulators", "design": {"substrate": "CuScO2", "film": "Bi2OS2", "fit": 1}, "method": "One abrupt interface between two stoichiometric slabs in vacuum, at 0 K, with the film strained to the substrate. Indices are on the axes of each space group's standard setting. Each crystal was relaxed beforehand in r²SCAN+rVV10 in VASP. The learned potential PET-MAD ranked its faces and endings, and with D3 chose the arrangement, and but for magnetic metals and some other magnets set the film's thinning and inner displacements and each slab's far face, which DFT holds as they are. r²SCAN+rVV10 in our DFT code (PAW, 480 eV, dipole correction) relaxed up to 6 Å on each side of the interface, and the same atoms of each slab alone, for up to three pairs of endings. The values are those of the pair with the highest work of separation less the cost of its two cuts, which is the potential's less what the bare slabs gain in DFT. Band edges are those of the unstrained bulk crystals in HSE06, plus any spin–orbit shift, lined up by the atoms' potentials in each slab's middle, and followed to the interface along any field there. The spin–orbit shifts of Bi₂OS₂ are HSE06's own, on that build. They're how far the whole zone's edges move, against the mean potential, when the coupling is turned on. The spin–orbit shifts of CuScO₂ are from r²SCAN in VASP.", "check_against_measurements": {"summary": "The valence offsets were compared with published measurements on 103 pairs, whatever face was measured, and the conduction offsets on 40, many of them derived from measured gaps. They were 0.91 and 0.93 eV off (root mean square). Half of the valence offsets were within 0.38 eV, but 19 missed by over 1 eV, and the worst by 3.9 eV. Sorted afterwards, those with a face that is said to be made neutral by a partly filled plane, or with a warning of a field, did no better than predicting no change, and those with a gap of over 6 eV were about 1.2 eV off. The work and the dipole are unchecked. About a fifth of the library was added after this comparison: most of its magnets, ordered alloys and semimetals, every crystal of over 24 atoms, and those with Pr, Nd or a noble gas.", "properties": {"valence offset": {"bar": "missed, with a mean error in a change of 0.92 eV, against a bar of 0.35 and 1.76 for predicting no change", "least_change_taken_as_resolved": "0.95 eV"}, "conduction offset": {"bar": "missed, with a mean error in a change of 0.70 eV, against a bar of 0.35 and 1.42 for predicting no change", "least_change_taken_as_resolved": "0.95 eV"}}}, "warnings": ["Nothing tests how far the two crystals would react in time, or whether this interface could be grown. Other faces, endings or oxygen contents can give very different values."], "caution": "Some of these results are doubtful; see the notes after them.", "substrate": {"formula": "CuScO2", "space_group": "P6_3/mmc", "lattice_lengths_A": [3.212, 3.212, 11.378], "face": "(11-20)", "cells_in_the_ending": 1, "outer_planes_before_relaxing": "Cu₂Sc₂O₄, Cu₂Sc₂O₄ at 1.6 Å", "on_the_relaxed_bare_face": "each element's outermost atom lies at a depth of 0.0 Å for O, 0.1 Å for Sc and 0.1 Å for Cu", "hse06_gap_eV": 3.65, "r2scan_rvv10_gap_without_spin_orbit_coupling_eV": 2.55, "spin_orbit_coupling_included": true, "bare_ionisation_energy_eV": 4.91, "bare_electron_affinity_eV": 1.26}, "film": {"formula": "Bi2OS2", "space_group": "P4/nmm", "lattice_lengths_A": [3.951, 3.951, 13.92], "face": "(001)", "cells_in_the_ending": 1, "outer_planes_before_relaxing": "S, Bi at 0.4 Å, S at 2.9 Å", "on_the_relaxed_bare_face": "each element's outermost atom lies at a depth of 0.0 Å for S, 0.3 Å for Bi and 5.4 Å for O", "note": "The lattice lengths are the unstrained crystal's, and the bare levels the strained film's.", "hse06_gap_eV": 0.66, "r2scan_rvv10_gap_without_spin_orbit_coupling_eV": 1.16, "spin_orbit_coupling_included": true, "bare_ionisation_energy_eV": 5.39, "bare_electron_affinity_eV": 4.73}, "fit": "4 cells of Bi₂OS₂(001) on 1 of CuScO₂(11-20), with [110] along [1-100], in 63.3 Å² and 176 atoms; the film is strained by +1.8% and −0.4% in the plane and −0.4% along its normal", "values": {"valence_offset_eV": -0.0, "conduction_offset_eV": -2.99, "work_of_separation_J_per_m2": 0.83, "shortest_distance_across_A": 2.67, "interface_dipole_eV": 0.49, "alignment": "between types I and II, as the two valence edges are nearly level"}, "standard_errors": {}, "definitions": {"valence_offset_eV": "The film's valence edge less the substrate's.", "conduction_offset_eV": "The film's conduction edge less the substrate's.", "work_of_separation_J_per_m2": "The energy to part the interface into two relaxed slabs, with the film still strained.", "shortest_distance_across_A": "The shortest distance between an atom of the substrate and one of the film.", "interface_dipole_eV": "How far joining raises the film's levels against the substrate's, from where a common vacuum level puts them."}, "search": ["the learned potential PET-MAD, with D3's dispersion, relaxed 32 placings, and has a work of separation of 0.86 J/m² for this one", "CuScO₂ ends, before relaxing and in one cell of its face, in Cu₂Sc₂O₄, Cu₂Sc₂O₄ at 1.6 Å", "Bi₂OS₂ ends, before relaxing and in one cell of its face, in S, Bi at 0.4 Å, S at 2.9 Å"], "other_endings": [], "bonding": "shortest distance across 2.67 Å (S–Sc, the film's atom first); contacts within 1.17 times their covalent radii and 0.7 Å of both atoms' shortest: S–Sc 3.2 per nm² at 2.67 Å", "structure": {"cell_A": [[5.564, 0.0, 0.0], [0.0, 11.378, 0.0], [0.0, 0.0, 57.6]], "symbols": "Cu Cu Sc Sc O O O O Cu Cu Sc Sc O O O O Cu Cu Sc Sc O O O O Cu Cu Sc Sc O O O O Cu Cu Sc Sc O O O O Cu Cu Sc Sc O O O O Cu Cu Sc Sc O O O O Cu Cu Sc Sc O O O O Cu Cu Sc Sc O O O O Cu Cu Sc Sc O O O O Cu Cu Sc Sc O O O O Cu Cu Sc Sc O O O O S Bi S Bi O O Bi S Bi S S Bi S Bi O O Bi S Bi S S Bi S Bi O O Bi S Bi S S Bi S Bi O O Bi S Bi S S Bi S Bi O O Bi S Bi S S Bi S Bi O O Bi S Bi S S Bi S Bi O O Bi S Bi S S Bi S Bi O O Bi S Bi S", "substrate_atoms": 96, "positions_from_the_learned_potential_A": [[1.07, 2.84, 6.68], [4.5, 8.53, 6.68], [2.78, 11.37, 6.66], [2.78, 5.68, 6.66], [1.07, 1.03, 6.54], [4.49, 10.33, 6.55], [4.49, 6.72, 6.54], [1.07, 4.65, 6.55], [3.66, 2.84, 8.14], [1.9, 8.53, 8.14], [5.56, 11.38, 7.97], [5.56, 5.69, 7.97], [3.71, 1.03, 8.09], [1.85, 10.35, 8.1], [1.85, 6.72, 8.09], [3.71, 4.66, 8.1], [0.94, 2.84, 9.66], [4.63, 8.53, 9.66], [2.78, 0.0, 9.73], [2.78, 5.69, 9.73], [0.93, 1.01, 9.68], [4.64, 10.36, 9.68], [4.63, 6.7, 9.68], [0.93, 4.67, 9.68], [3.71, 2.84, 11.27], [1.85, 8.53, 11.27], [5.56, 0.0, 11.27], [5.56, 5.69, 11.27], [3.71, 1.02, 11.27], [1.85, 10.36, 11.27], [1.85, 6.71, 11.27], [3.71, 4.67, 11.27], [0.93, 2.84, 12.88], [4.64, 8.53, 12.88], [2.78, 0.0, 12.88], [2.78, 5.69, 12.88], [0.93, 1.02, 12.88], [4.64, 10.36, 12.88], [4.64, 6.71, 12.88], [0.93, 4.67, 12.88], [3.71, 2.84, 14.49], [1.85, 8.53, 14.49], [5.56, 0.0, 14.49], [5.56, 5.69, 14.49], [3.71, 1.02, 14.49], [1.85, 10.36, 14.49], [1.85, 6.71, 14.49], [3.71, 4.67, 14.49], [0.93, 2.84, 16.09], [4.64, 8.53, 16.09], [2.78, 0.0, 16.09], [2.78, 5.69, 16.09], [0.93, 1.02, 16.09], [4.64, 10.36, 16.09], [4.64, 6.71, 16.09], [0.93, 4.67, 16.09], [3.71, 2.84, 17.7], [1.85, 8.53, 17.7], [5.56, 0.0, 17.7], [5.56, 5.69, 17.7], [3.71, 1.02, 17.7], [1.85, 10.36, 17.7], [1.85, 6.71, 17.7], [3.71, 4.67, 17.7], [0.93, 2.85, 19.29], [4.64, 8.53, 19.29], [2.78, 11.38, 19.32], [2.78, 5.69, 19.32], [0.93, 1.02, 19.29], [4.64, 10.36, 19.29], [4.64, 6.71, 19.29], [0.93, 4.67, 19.29], [3.73, 2.84, 20.91], [1.84, 8.53, 20.91], [5.56, 0.0, 20.86], [0.0, 5.69, 20.86], [3.72, 1.02, 20.89], [1.85, 10.36, 20.89], [1.85, 6.71, 20.89], [3.72, 4.67, 20.89], [0.88, 2.85, 22.45], [4.68, 8.54, 22.45], [2.78, 11.38, 22.58], [2.79, 5.69, 22.58], [0.92, 1.04, 22.49], [4.64, 10.35, 22.49], [4.65, 6.73, 22.49], [0.93, 4.66, 22.49], [3.8, 2.84, 24.0], [1.79, 8.53, 23.99], [0.0, 0.01, 23.95], [0.01, 5.7, 23.95], [3.82, 1.02, 24.01], [1.74, 10.36, 24.01], [1.76, 6.71, 24.01], [3.84, 4.67, 24.01], [0.04, 8.67, 51.06], [5.56, 11.35, 50.73], [0.02, 0.02, 48.25], [0.03, 8.56, 46.92], [4.19, 9.98, 45.68], [1.41, 9.98, 45.68], [0.02, 0.02, 44.43], [0.02, 8.55, 43.09], [0.02, 8.55, 40.58], [0.02, 0.03, 40.24], [0.02, 8.56, 37.24], [0.02, 0.02, 36.9], [0.02, 0.02, 34.39], [0.03, 8.56, 33.05], [4.19, 9.98, 31.8], [1.41, 9.98, 31.81], [0.02, 0.02, 30.56], [0.05, 8.55, 29.28], [0.06, 8.55, 26.82], [0.01, 0.02, 26.62], [0.04, 2.98, 51.06], [5.56, 5.66, 50.73], [0.02, 5.71, 48.25], [0.03, 2.87, 46.92], [4.19, 4.29, 45.68], [1.41, 4.29, 45.68], [0.02, 5.71, 44.43], [0.02, 2.86, 43.09], [0.02, 2.86, 40.58], [0.02, 5.72, 40.24], [0.02, 2.87, 37.24], [0.02, 5.71, 36.9], [0.02, 5.71, 34.39], [0.03, 2.87, 33.05], [4.19, 4.29, 31.8], [1.41, 4.29, 31.81], [0.02, 5.71, 30.56], [5.55, 2.86, 29.28], [5.52, 2.87, 26.83], [0.01, 5.71, 26.62], [2.82, 0.13, 51.06], [2.78, 2.82, 50.73], [2.8, 2.86, 48.25], [2.81, 0.03, 46.92], [1.41, 1.44, 45.68], [4.19, 1.44, 45.68], [2.8, 2.87, 44.43], [2.8, 0.02, 43.09], [2.8, 0.02, 40.58], [2.8, 2.87, 40.24], [2.8, 0.02, 37.24], [2.8, 2.86, 36.9], [2.8, 2.86, 34.39], [2.81, 0.03, 33.05], [1.41, 1.44, 31.8], [4.19, 1.44, 31.81], [2.8, 2.87, 30.56], [2.8, 0.02, 29.17], [2.79, 0.02, 26.65], [2.58, 2.86, 26.53], [2.82, 5.82, 51.06], [2.78, 8.51, 50.73], [2.8, 8.55, 48.25], [2.81, 5.72, 46.92], [1.41, 7.13, 45.68], [4.19, 7.13, 45.68], [2.8, 8.56, 44.43], [2.8, 5.71, 43.09], [2.8, 5.7, 40.58], [2.8, 8.56, 40.24], [2.8, 5.71, 37.24], [2.8, 8.55, 36.9], [2.8, 8.55, 34.39], [2.81, 5.72, 33.05], [1.41, 7.13, 31.8], [4.19, 7.13, 31.81], [2.8, 8.56, 30.56], [2.8, 5.71, 29.17], [2.79, 5.71, 26.64], [3.01, 8.55, 26.52]], "relaxed_positions_A": [[1.07, 2.84, 6.68], [4.5, 8.53, 6.68], [2.78, 11.37, 6.66], [2.78, 5.68, 6.66], [1.07, 1.03, 6.54], [4.49, 10.33, 6.55], [4.49, 6.72, 6.54], [1.07, 4.65, 6.55], [3.66, 2.84, 8.14], [1.9, 8.53, 8.14], [5.56, 11.38, 7.97], [5.56, 5.69, 7.97], [3.71, 1.03, 8.09], [1.85, 10.35, 8.1], [1.85, 6.72, 8.09], [3.71, 4.66, 8.1], [0.94, 2.84, 9.66], [4.63, 8.53, 9.66], [2.78, 0.0, 9.73], [2.78, 5.69, 9.73], [0.93, 1.01, 9.68], [4.64, 10.36, 9.68], [4.63, 6.7, 9.68], [0.93, 4.67, 9.68], [3.71, 2.84, 11.27], [1.85, 8.53, 11.27], [5.56, 0.0, 11.27], [5.56, 5.69, 11.27], [3.71, 1.02, 11.27], [1.85, 10.36, 11.27], [1.85, 6.71, 11.27], [3.71, 4.67, 11.27], [0.93, 2.84, 12.88], [4.64, 8.53, 12.88], [2.78, 0.0, 12.88], [2.78, 5.69, 12.88], [0.93, 1.02, 12.88], [4.64, 10.36, 12.88], [4.64, 6.71, 12.88], [0.93, 4.67, 12.88], [3.71, 2.84, 14.49], [1.85, 8.53, 14.49], [5.56, 0.0, 14.49], [5.56, 5.69, 14.49], [3.71, 1.02, 14.49], [1.85, 10.36, 14.49], [1.85, 6.71, 14.49], [3.71, 4.67, 14.49], [0.93, 2.84, 16.09], [4.64, 8.53, 16.09], [2.78, 0.0, 16.09], [2.78, 5.69, 16.09], [0.93, 1.02, 16.09], [4.64, 10.36, 16.09], [4.64, 6.71, 16.09], [0.93, 4.67, 16.09], [3.71, 2.84, 17.7], [1.85, 8.53, 17.7], [5.56, 0.0, 17.7], [5.56, 5.69, 17.7], [3.71, 1.02, 17.7], [1.85, 10.36, 17.7], [1.85, 6.71, 17.7], [3.71, 4.67, 17.7], [0.92, 2.85, 19.29], [4.64, 8.53, 19.29], [2.78, 11.38, 19.32], [2.78, 5.69, 19.32], [0.93, 1.02, 19.29], [4.64, 10.35, 19.29], [4.64, 6.71, 19.29], [0.93, 4.67, 19.29], [3.74, 2.85, 20.93], [1.83, 8.53, 20.93], [5.56, 0.0, 20.86], [0.0, 5.69, 20.86], [3.72, 1.02, 20.9], [1.85, 10.36, 20.9], [1.85, 6.71, 20.9], [3.72, 4.67, 20.9], [0.86, 2.85, 22.45], [4.71, 8.54, 22.44], [2.78, 11.38, 22.58], [2.79, 5.69, 22.58], [0.92, 1.04, 22.49], [4.64, 10.35, 22.49], [4.64, 6.73, 22.48], [0.93, 4.66, 22.49], [3.85, 2.85, 23.96], [1.72, 8.54, 23.96], [0.0, 0.01, 23.95], [0.0, 5.7, 23.95], [3.82, 1.03, 24.02], [1.74, 10.36, 24.02], [1.75, 6.72, 24.02], [3.83, 4.67, 24.02], [0.03, 8.66, 51.09], [5.55, 11.35, 50.76], [0.01, 0.02, 48.27], [0.02, 8.56, 46.95], [4.18, 9.97, 45.7], [1.4, 9.97, 45.71], [0.01, 0.02, 44.46], [0.01, 8.55, 43.11], [0.01, 8.55, 40.61], [0.01, 0.02, 40.26], [0.01, 8.55, 37.27], [0.01, 0.01, 36.93], [0.01, 0.02, 34.42], [0.02, 8.56, 33.08], [4.18, 9.97, 31.83], [1.4, 9.97, 31.83], [0.01, 0.02, 30.59], [0.05, 8.55, 29.31], [0.07, 8.55, 26.84], [0.01, 0.01, 26.61], [0.03, 2.97, 51.09], [5.55, 5.66, 50.76], [0.01, 5.71, 48.27], [0.02, 2.87, 46.95], [4.18, 4.28, 45.7], [1.4, 4.28, 45.71], [0.01, 5.71, 44.46], [0.01, 2.86, 43.11], [0.01, 2.86, 40.61], [0.01, 5.71, 40.26], [0.01, 2.87, 37.27], [0.01, 5.7, 36.93], [0.01, 5.7, 34.42], [0.02, 2.87, 33.08], [4.18, 4.28, 31.83], [1.4, 4.28, 31.83], [0.01, 5.71, 30.59], [5.53, 2.86, 29.31], [5.51, 2.86, 26.84], [0.01, 5.7, 26.61], [2.81, 0.13, 51.09], [2.77, 2.82, 50.76], [2.79, 2.86, 48.27], [2.8, 0.02, 46.95], [1.4, 1.44, 45.7], [4.18, 1.44, 45.71], [2.79, 2.86, 44.46], [2.79, 0.02, 43.11], [2.79, 0.01, 40.61], [2.79, 2.87, 40.26], [2.79, 0.02, 37.27], [2.79, 2.86, 36.93], [2.79, 2.86, 34.42], [2.8, 0.02, 33.08], [1.4, 1.44, 31.83], [4.18, 1.44, 31.83], [2.79, 2.86, 30.59], [2.79, 0.02, 29.19], [2.79, 0.02, 26.67], [2.61, 2.85, 26.55], [2.81, 5.82, 51.09], [2.77, 8.5, 50.76], [2.79, 8.55, 48.27], [2.8, 5.71, 46.95], [1.4, 7.13, 45.7], [4.18, 7.13, 45.71], [2.79, 8.55, 44.46], [2.79, 5.71, 43.11], [2.79, 5.7, 40.61], [2.79, 8.56, 40.26], [2.79, 5.71, 37.27], [2.79, 8.55, 36.93], [2.79, 8.55, 34.42], [2.8, 5.71, 33.08], [1.4, 7.13, 31.83], [4.18, 7.13, 31.83], [2.79, 8.55, 30.59], [2.79, 5.71, 29.19], [2.79, 5.71, 26.67], [2.98, 8.54, 26.54]], "largest_force_eV_per_A": 0.049}, "notes_on_the_results": {"warnings": ["The comparison with measurements had no search of the whole zone, and took every spin–orbit shift from r²SCAN, so it doesn't test how the edges of Bi₂OS₂ are found here."]}, "run_times": ["structure search with the learned potential PET-MAD and D3 (176 atoms): 282 s on 16 vCPUs (AMD EPYC).", "r²SCAN+rVV10 potentials and edges of a bulk crystal in our DFT code, 2 runs (8 to 10 atoms): 4 to 5 s each on 16 vCPUs (AMD EPYC).", "HSE06 band edges of a bulk crystal in our DFT code, 2 runs (8 to 10 atoms): 6 to 9 s each on 16 vCPUs (AMD EPYC).", "r²SCAN+rVV10 relaxation of a slab in our DFT code, 3 runs (80 to 176 atoms): 64 to 1,204 s each on 16 vCPUs (Intel Xeon).", "r²SCAN+rVV10 single point of a slab in our DFT code, 3 runs (80 to 176 atoms): 52 to 495 s each on 16 vCPUs (Intel Xeon).", "HSE06 band edges of CuScO₂, at listed points and over the zone, in our DFT code (8 atoms): 10 s on 16 vCPUs (AMD EPYC).", "HSE06 band edges of Bi₂OS₂, at listed points and over the zone, in our DFT code (10 atoms): 23 s on 16 vCPUs (Intel Xeon).", "HSE06 band edges of Bi₂OS₂ over the zone, without and with spin–orbit coupling, each started from r²SCAN, in our DFT code (10 atoms): 63 s on 16 vCPUs (Intel Xeon)."]}